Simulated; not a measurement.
{"property": "nucleation of a metal on a surface: a small cluster, flat against heaped", "metal": "Re", "atoms": 4, "substrate": "Al(111)", "series": ["Re clusters on Al(111), by the number of atoms", "Clusters of 4 atoms on Al(111), by the metal", "Clusters of 4 Re atoms, by the substrate"], "slab": "The slab was cut from the bulk crystal, and its lowest 32 atoms are held. Its cell has 64 atoms.", "method": "Plane-wave PAW DFT, with a dipole correction, a 3×3 k-mesh and 0.15 eV of Gaussian smearing, from which the energies are extrapolated to none. r²SCAN+rVV10 (cutoff 450 eV) chose the structures. RPBE (420 eV) and PBEsol (420 eV) relaxed those again wherever they give a value, with no wider search. Each of these has its own lattice constant. In the DFT code each final energy had a search for lower electronic states with collinear spins, which doesn't try every magnetic order. There is no spin–orbit, zero-point or thermal term, and no vibrations were calculated. The free atom is in each method's lowest state, which needn't be the real atom's.", "search": "The learned potentials PET-MAD-S v1.6.0 and PET-OMat-S v1.0.0 (with D3) relaxed 220 random, grown and altered starts, and any that split or came within 4.3 Å of its periodic image was dropped. r²SCAN+rVV10 at 450 eV on a 2×2 k-mesh shifted off Γ began to relax 10 of their low structures, and went on with 7, of which 1 had the full settings. A potential also chose some of the relaxations' steps, but every structure here ends on DFT's own forces (at most 0.06 eV/Å, or 0.08 in the other relaxed methods).", "definitions": "A cluster is heaped if an atom sits on top of others, or stands over 1.2 Å above one and clearly further from the slab, so an upright one counts. Any other is called flat, and can be tilted, puckered or even three-dimensional. Either may be a saddle. One under which a bond of the slab has parted counts apart, as reacted. Reactions, alloying and defects weren't searched for. But for their difference, the energies are of the lower of flat and heaped, and a positive binding is a gain.", "known_errors": "This method missed our own marks against measurements. In r²SCAN+rVV10, dimers' binding on metals had a median error of 47% (0.09 eV; always guessing the measured median gives 34%), too strong in 6 of 14, with the right sign in 10 of 11 changes over 0.1 eV. Lone atoms' binding, nearly all on metals, had a median error of 26% (0.53 eV; always guessing the measured median gives 15%), too strong in 21 of 26, with the right sign in 48 of 62 changes over 0.1 eV. Whether the flat cluster of six is the lower gave the observed wetting in 50 of 59 pairs, and wrongly said 'wets' in 9 and 'does not wet' in 0, while guessing that metals alone are wetted gets 50. No nitride, silica or passivated face was among these. A search of twice the effort from another seed, on 25 random pairs of this sort, ended over 0.1 eV lower for 8 of 129 structures and as much higher for 1 (by at most 1.2 eV, or 11% of that one's binding against free atoms). It found 6 forms that the first hadn't, and missed 3. With a denser mesh (and a metal one layer thicker) or a wider sheet, the binding per atom of 12 clusters of four against free atoms moved by at most 0.09 eV (2%). Heaped less flat moved by at most 0.11 eV (10% of its mean size), but for one case whose new search missed the lowest heap, by 2.0 eV.", "doubts": ["Some of these results are doubtful; see the notes after them."], "energies_eV": {"binding per atom, against lone adatoms": {"r²SCAN+rVV10": 2.72, "RPBE": 2.34, "PBEsol": 2.63}, "binding of the last atom, against a lone adatom": {"r²SCAN+rVV10": 7.07, "RPBE": 6.27, "PBEsol": 6.98}, "energy per atom over the bulk metal": {"r²SCAN+rVV10": 1.12, "RPBE": 0.86, "PBEsol": 1.07}, "binding per atom, against free atoms": {"r²SCAN+rVV10": 6.84, "RPBE": 6.18, "PBEsol": 7.72}}, "agreement_on_the_sign": {"binding per atom, against lone adatoms": "all 3 methods agree"}, "forms_not_found": {"flat": "Of the flat structures that r²SCAN+rVV10 followed, 3 reacted with the surface.", "heaped": "Of the heaped structures that r²SCAN+rVV10 followed, 4 reacted with the surface."}, "structures_in_r²SCAN+rVV10": {"surface_cell_ang": [[11.28, 0.0], [5.64, 9.77]], "reacted": {"shape": "three-dimensional", "distances_between_neighbours_ang": [2.39, 2.45, 2.62, 2.7, 2.97, 3.08], "each_atom's_nearest_in_the_slab_ang": ["Al 2.49, Al 2.55, Al 2.57, Al 2.58, Al 2.61, Al 2.65", "Al 2.51, Al 2.52, Al 2.62, Al 2.68, Al 2.69, Al 2.70", "Al 2.53, Al 2.63, Al 2.83", "Al 2.61, Al 2.62, Al 2.64, Al 2.65, Al 2.66, Al 2.72"], "heights_over_the_clean_slab's_highest_atom_but_H_ang": [-0.41, 0.95, 1.65, -0.26], "slab_bonds_parted": {"Al–Al": 30}, "largest_move_of_a_slab_atom_but_H_ang": 3.8, "atoms'_Hirshfeld_moments_muB": [0.0, 0.0, 0.0, 0.0], "moment_of_the_cell_muB": 0.0, "work_function_eV": 4.24, "binding_within_the_cluster_lifted_off_and_frozen_eV": 9.2, "binding_of_that_frozen_cluster_to_the_slab_eV": 18.15, "distance_to_its_periodic_image_ang": 8.7, "atoms_from_its_middle_ang": ["Re 1.14 -1.02 -0.89", "Re 0.99 1.21 0.47", "Re -0.54 -0.58 1.17", "Re -1.59 0.38 -0.75"], "nearest_slab_atoms_ang": ["Al -0.29 -0.65 -2.90", "Al -0.41 2.90 -0.75", "Al 2.82 2.85 -0.09", "Al 0.19 -2.93 0.61", "Al 2.75 -0.73 -2.86", "Al 2.98 -2.73 -0.34", "Al 3.36 0.18 -0.32", "Al -3.07 2.51 -0.43", "Al -1.57 1.85 -2.91", "Al 0.78 3.58 1.57", "Al -1.35 1.88 1.61", "Al -2.40 -2.10 -0.32", "Al -4.22 0.12 -0.51", "Al 1.19 -3.08 -2.56", "Al -2.95 -0.68 -2.78", "Al 1.32 1.49 -2.17"]}}, "lone_adatom": {"binding_against_the_free_atom_eV": {"r²SCAN+rVV10": 4.12, "RPBE": 3.85, "PBEsol": 5.09}, "in_r²SCAN+rVV10": {"each_atom's_nearest_in_the_slab_ang": ["Al 2.37, Al 2.37, Al 2.53, Al 2.62"], "heights_over_the_clean_slab's_highest_atom_but_H_ang": [1.55], "largest_move_of_a_slab_atom_but_H_ang": 0.43, "atoms'_Hirshfeld_moments_muB": [1.2], "moment_of_the_cell_muB": 1.2, "work_function_eV": 4.05}}, "free_atom's_unpaired_electrons": {"r²SCAN+rVV10": 5.0, "RPBE": 5.0, "PBEsol": 5.0}, "bulk_metal_cohesive_energy_eV": {"r²SCAN+rVV10": 7.96, "RPBE": 7.04, "PBEsol": 8.79}, "clean_slab_in_r²SCAN+rVV10": {"work_function_eV": 4.14}, "other_runs": "Those of the lone adatom, the clean slab and the other references are in this pair's record of two atoms, and each smaller cluster's in its own.", "notes_on_the_results": {"doubts": ["Under the reacted cluster, a slab atom over 4.5 Å away moved by 2.7 Å, so its energy may include a change of the surface itself.", "No structure on an intact surface was found with 4 Re, so the energies use the reacted one, and include its reaction.", "With 2 and 3 Re a reacted structure lies lower in r²SCAN+rVV10, so the intact ones that the energies use are only metastable."]}, "run_times": ["search for a cluster's structures on the learned potential PET-MAD-S v1.6.0 (68 atoms): 1,035 s on 8 vCPUs (AMD EPYC).", "search for a cluster's structures on the learned potential PET-OMat-S v1.0.0 (68 atoms): 295 s on 8 vCPUs (Intel Xeon).", "r²SCAN+rVV10 points of a first look at a cluster (first steps chosen on PET-MAD-S v1.6.0, corrected to them), in the DFT code, 5 runs (68 atoms): 18 to 30 s each on one H100.", "r²SCAN+rVV10 points of a first look at a cluster (first steps chosen on PET-OMat-S v1.0.0, corrected to them), in the DFT code, 5 runs (68 atoms): 16 to 20 s each on one H100.", "r²SCAN+rVV10 points that relax a cluster (first steps chosen on PET-MAD-S v1.6.0, corrected to them), in the DFT code, 3 runs (68 atoms): 25 to 62 s each on one H100.", "r²SCAN+rVV10 points that relax a cluster (first steps chosen on PET-OMat-S v1.0.0, corrected to them), in the DFT code, 3 runs (68 atoms): 34 to 58 s each on one H100.", "r²SCAN+rVV10 points that relax a cluster, with the search for lower states (first steps chosen on PET-OMat-S v1.0.0, corrected to them), in the DFT code (68 atoms): 34 s on one H100.", "RPBE points that relax a cluster, with the search for lower states (first steps chosen on PET-OMat-S v1.0.0, corrected to them), in the DFT code (68 atoms): 22 s on one H100.", "PBEsol points that relax a cluster, with the search for lower states (first steps chosen on PET-OMat-S v1.0.0, corrected to them), in the DFT code (68 atoms): 32 s on one H100.", "r²SCAN+rVV10 single points of a cluster lifted off its slab, with the search for lower states, in the DFT code (4 atoms): 21 s on one H100."]}